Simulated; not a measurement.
{"material": "P2₁/m ZrS₃(001) on R-3m Bi₂Se₃(0001)", "family": "junctions of semiconductors and insulators", "design": {"substrate": "Bi2Se3", "film": "ZrS3", "fit": 1}, "method": "One abrupt interface between two stoichiometric slabs in vacuum, at 0 K, with the film strained to the substrate. Indices are on the axes of each space group's standard setting. Each crystal was relaxed beforehand in r²SCAN+rVV10 in VASP. The learned potential PET-MAD ranked its faces and endings, and with D3 chose the arrangement, and but for magnetic metals and some other magnets set the film's thinning and inner displacements and each slab's far face, which DFT holds as they are. r²SCAN+rVV10 in our DFT code (PAW, 480 eV, dipole correction) relaxed up to 6 Å on each side of the interface, and the same atoms of each slab alone, for up to three pairs of endings. The values are those of the pair with the highest work of separation less the cost of its two cuts, which is the potential's less what the bare slabs gain in DFT. Band edges are those of the unstrained bulk crystals in HSE06, plus any spin–orbit shift, lined up by the atoms' potentials in each slab's middle, and followed to the interface along any field there. The spin–orbit shifts of Bi₂Se₃ are HSE06's own, on that build. They're how far the whole zone's edges move, against the mean potential, when the coupling is turned on. The spin–orbit shifts of ZrS₃ are from r²SCAN in VASP.", "check_against_measurements": {"summary": "The valence offsets were compared with published measurements on 103 pairs, whatever face was measured, and the conduction offsets on 40, many of them derived from measured gaps. They were 0.91 and 0.93 eV off (root mean square). Half of the valence offsets were within 0.38 eV, but 19 missed by over 1 eV, and the worst by 3.9 eV. Sorted afterwards, those with a face that is said to be made neutral by a partly filled plane, or with a warning of a field, did no better than predicting no change, and those with a gap of over 6 eV were about 1.2 eV off. The work and the dipole are unchecked. About a fifth of the library was added after this comparison: most of its magnets, ordered alloys and semimetals, every crystal of over 24 atoms, and those with Pr, Nd or a noble gas.", "properties": {"valence offset": {"bar": "missed, with a mean error in a change of 0.92 eV, against a bar of 0.35 and 1.76 for predicting no change", "least_change_taken_as_resolved": "0.95 eV"}, "conduction offset": {"bar": "missed, with a mean error in a change of 0.70 eV, against a bar of 0.35 and 1.42 for predicting no change", "least_change_taken_as_resolved": "0.95 eV"}}}, "known_limit": "Our DFT code often warns that a k-mesh, which is shifted off Γ, lacks the crystal's symmetry. For 107 bulk crystals with that warning, the HSE06 gaps were within 0.1 eV of VASP's. Its effect on the slabs is untested.", "warnings": ["Nothing tests how far the two crystals would react in time, or whether this interface could be grown. Other faces, endings or oxygen contents can give very different values."], "caution": "Some of these results are doubtful; see the notes after them.", "substrate": {"formula": "Bi2Se3", "space_group": "R-3m", "lattice_lengths_A": [4.148, 4.148, 29.205], "face": "(0001)", "cells_in_the_ending": 1, "outer_planes_before_relaxing": "Se, Bi at 1.6 Å", "on_the_relaxed_bare_face": "each element's outermost atom lies at a depth of 0.0 Å for Se and 1.5 Å for Bi", "hse06_gap_eV": null, "r2scan_rvv10_gap_without_spin_orbit_coupling_eV": 0.57, "spin_orbit_coupling_included": true, "bare_ionisation_energy_eV": null, "bare_electron_affinity_eV": null}, "film": {"formula": "ZrS3", "space_group": "P2_1/m", "lattice_lengths_A": [5.143, 3.637, 9.022], "face": "(001)", "cells_in_the_ending": 1, "outer_planes_before_relaxing": "S₂, Zr at 1.6 Å, S at 2.5 Å", "on_the_relaxed_bare_face": "each element's outermost atom lies at a depth of 0.0 Å for S and 1.6 Å for Zr", "note": "The lattice lengths are the unstrained crystal's, and the bare levels the strained film's.", "hse06_gap_eV": 1.96, "r2scan_rvv10_gap_without_spin_orbit_coupling_eV": 1.43, "spin_orbit_coupling_included": true, "bare_ionisation_energy_eV": 6.57, "bare_electron_affinity_eV": 4.61}, "fit": "4 cells of ZrS₃(001) on 5 of Bi₂Se₃(0001), with [010] along [10-10], in 74.5 Å² and 171 atoms; the film is strained by +0.8% and −1.2% in the plane and +0.5% along its normal", "values": {"valence_offset_eV": null, "conduction_offset_eV": null, "work_of_separation_J_per_m2": 0.29, "shortest_distance_across_A": 3.59, "interface_dipole_eV": -0.08, "alignment": null}, "standard_errors": {}, "definitions": {"valence_offset_eV": "The film's valence edge less the substrate's.", "conduction_offset_eV": "The film's conduction edge less the substrate's.", "work_of_separation_J_per_m2": "The energy to part the interface into two relaxed slabs, with the film still strained.", "shortest_distance_across_A": "The shortest distance between an atom of the substrate and one of the film.", "interface_dipole_eV": "How far joining raises the film's levels against the substrate's, from where a common vacuum level puts them."}, "search": ["the learned potential PET-MAD, with D3's dispersion, relaxed 32 placings, and has a work of separation of 0.30 J/m² for this one", "Bi₂Se₃ ends, before relaxing and in one cell of its face, in Se, Bi at 1.6 Å", "ZrS₃ ends, before relaxing and in one cell of its face, in S₂, Zr at 1.6 Å, S at 2.5 Å"], "other_endings": [], "bonding": "shortest distance across 3.59 Å (S–Se, the film's atom first); contacts within 1.17 times their covalent radii and 0.7 Å of both atoms' shortest: none", "structure": {"cell_A": [[0.0, 7.184, 0.0], [-10.369, -3.592, 0.0], [0.0, 0.0, 67.2]], "symbols": "Se Bi Se Bi Se Se Bi Se Bi Se Se Bi Se Bi Se Se Bi Se Bi Se Se Bi Se Bi Se Se Bi Se Bi Se Se Bi Se Bi Se Se Bi Se Bi Se Se Bi Se Bi Se Se Bi Se Bi Se Se Bi Se Bi Se Se Bi Se Bi Se Se Bi Se Bi Se Se Bi Se Bi Se Se Bi Se Bi Se S S Zr S S Zr S S S S Zr S S Zr S S S S Zr S S Zr S S S S Zr S S Zr S S S S Zr S S Zr S S S S Zr S S Zr S S S S Zr S S Zr S S S S Zr S S Zr S S S S Zr S S Zr S S S S Zr S S Zr S S S S Zr S S Zr S S S S Zr S S Zr S S", "substrate_atoms": 75, "positions_from_the_learned_potential_A": [[-6.21, 3.6, 6.9], [-6.22, 1.2, 8.44], [-8.29, 2.4, 10.37], [-8.3, 0.0, 12.29], [-6.22, 1.2, 13.85], [-8.3, 2.39, 16.6], [-8.3, 0.0, 18.16], [-6.22, 1.2, 20.09], [-8.3, 2.39, 22.03], [-8.3, 0.0, 23.59], [-6.22, 1.2, 26.33], [-8.3, 2.39, 27.89], [-8.3, -0.0, 29.8], [-6.24, 1.19, 31.75], [-8.31, 2.39, 33.3], [-2.07, 3.6, 6.9], [-2.07, 1.2, 8.44], [-4.14, 2.4, 10.37], [-4.15, 0.0, 12.29], [-2.07, 1.2, 13.85], [-4.15, 2.39, 16.6], [-4.15, 0.0, 18.16], [-2.07, 1.2, 20.09], [-4.15, 2.39, 22.03], [-4.15, 0.0, 23.59], [-2.07, 1.2, 26.33], [-4.15, 2.39, 27.89], [-4.16, 0.0, 29.8], [-2.09, 1.19, 31.73], [-4.14, 2.39, 33.28], [-4.14, 0.01, 6.9], [-4.14, 4.8, 8.44], [-6.22, -1.19, 10.37], [-6.22, 3.59, 12.29], [-4.15, 4.79, 13.85], [-6.22, -1.2, 16.6], [-6.22, 3.59, 18.16], [-4.15, 4.79, 20.09], [-6.22, -1.2, 22.03], [-6.22, 3.59, 23.59], [-4.15, 4.79, 26.33], [-6.22, -1.2, 27.89], [-6.22, 3.59, 29.8], [-4.15, 4.77, 31.73], [-6.22, -1.21, 33.26], [-8.29, 0.01, 6.9], [-8.29, -2.39, 8.44], [-10.36, -1.19, 10.37], [-0.0, 0.0, 12.29], [-8.3, -2.39, 13.85], [-0.0, 2.39, 16.6], [-0.0, 0.0, 18.16], [-8.3, -2.39, 20.09], [-0.0, 2.39, 22.03], [-10.37, -3.59, 23.59], [-8.3, -2.39, 26.33], [-0.0, 2.39, 27.89], [-0.01, 7.18, 29.8], [-8.31, -2.41, 31.74], [-0.0, 2.39, 33.27], [-10.36, -3.59, 6.9], [-10.36, 1.2, 8.44], [-2.07, 5.99, 10.37], [-2.07, 3.59, 12.29], [-10.37, 1.2, 13.85], [-2.07, 5.99, 16.6], [-2.07, 3.59, 18.16], [-0.0, 4.79, 20.09], [-2.07, 5.99, 22.03], [-2.07, 3.59, 23.59], [-0.0, 4.79, 26.33], [-2.07, 5.99, 27.89], [-2.07, 3.59, 29.8], [-0.01, 4.78, 31.74], [-2.09, 5.99, 33.27], [-1.59, 2.41, 60.29], [-4.71, 2.4, 60.3], [-5.74, 0.61, 58.71], [-3.15, 0.61, 57.81], [-5.74, 2.4, 56.84], [-3.15, 2.4, 55.94], [-4.19, 0.61, 54.37], [-2.12, 0.6, 54.35], [-5.59, 2.42, 51.3], [-3.53, 2.4, 51.29], [-4.56, 0.61, 49.71], [-1.97, 0.61, 48.83], [-4.57, 2.41, 47.83], [-1.98, 2.4, 46.95], [-3.02, 0.61, 45.38], [-6.13, 0.6, 45.36], [-4.42, 2.42, 42.31], [-2.35, 2.4, 42.3], [-3.39, 0.61, 40.72], [-5.98, 0.61, 39.84], [-3.39, 2.41, 38.85], [-5.98, 2.4, 37.96], [-1.83, 0.62, 36.38], [-4.95, 0.6, 36.37], [-6.78, -1.18, 60.29], [-9.9, -1.2, 60.3], [-0.56, 0.61, 58.71], [-8.33, 4.2, 57.81], [-0.56, 2.4, 56.84], [-8.33, -1.19, 55.94], [-9.38, -2.98, 54.37], [-7.31, 4.19, 54.35], [-0.41, 2.42, 51.3], [-8.71, -1.19, 51.29], [-9.75, -2.98, 49.71], [-7.16, 4.2, 48.83], [-9.75, -1.19, 47.83], [-7.16, -1.19, 46.95], [-8.2, 4.21, 45.38], [-0.95, 0.6, 45.36], [-9.6, -1.17, 42.31], [-7.54, -1.19, 42.3], [-8.57, 4.2, 40.72], [-0.8, 0.61, 39.83], [-8.57, -1.19, 38.85], [-0.79, 2.4, 37.96], [-7.02, 4.2, 36.38], [-10.14, -3.0, 36.37], [-1.59, 6.0, 60.29], [-4.71, -1.2, 60.3], [-5.74, 4.2, 58.71], [-3.15, 4.2, 57.81], [-5.74, -1.19, 56.84], [-3.15, 6.0, 55.94], [-4.19, 4.21, 54.37], [-2.12, 4.19, 54.35], [-5.59, -1.17, 51.3], [-3.53, -1.19, 51.29], [-4.56, 4.2, 49.71], [-1.97, 4.2, 48.83], [-4.57, -1.19, 47.83], [-1.98, 6.0, 46.95], [-3.02, 4.21, 45.38], [-6.13, 4.19, 45.36], [-4.42, -1.17, 42.31], [-2.35, 5.99, 42.3], [-3.39, 4.2, 40.72], [-5.98, 4.2, 39.83], [-3.39, 6.0, 38.84], [-5.98, -1.19, 37.96], [-1.83, 4.19, 36.38], [-4.95, 4.2, 36.37], [-6.78, 2.41, 60.29], [-9.9, 2.4, 60.3], [-0.56, 4.2, 58.71], [-8.33, 0.61, 57.81], [-0.56, 5.99, 56.84], [-8.33, 2.4, 55.94], [-9.38, 0.61, 54.37], [-7.31, 0.6, 54.35], [-0.41, 6.01, 51.3], [-8.71, 2.4, 51.29], [-9.75, 0.61, 49.71], [-7.16, 0.61, 48.83], [-9.75, 2.41, 47.83], [-7.16, 2.4, 46.95], [-8.2, 0.61, 45.38], [-0.95, 4.19, 45.36], [-9.6, 2.42, 42.31], [-7.54, 2.4, 42.3], [-8.57, 0.61, 40.72], [-0.79, 4.2, 39.84], [-8.57, 2.4, 38.84], [-0.8, 5.99, 37.96], [-7.01, 0.62, 36.38], [-10.14, 0.61, 36.38]], "relaxed_positions_A": [[-6.21, 3.6, 6.9], [-6.22, 1.2, 8.44], [-8.29, 2.4, 10.37], [-8.3, 0.0, 12.29], [-6.22, 1.2, 13.85], [-8.3, 2.39, 16.6], [-8.3, 0.0, 18.16], [-6.22, 1.2, 20.09], [-8.3, 2.39, 22.03], [-8.3, 0.0, 23.59], [-6.22, 1.2, 26.33], [-8.3, 2.39, 27.89], [-8.29, -0.0, 29.83], [-6.22, 1.2, 31.76], [-8.3, 2.39, 33.32], [-2.07, 3.6, 6.9], [-2.07, 1.2, 8.44], [-4.14, 2.4, 10.37], [-4.15, 0.0, 12.29], [-2.07, 1.2, 13.85], [-4.15, 2.39, 16.6], [-4.15, 0.0, 18.16], [-2.07, 1.2, 20.09], [-4.15, 2.39, 22.03], [-4.15, 0.0, 23.59], [-2.07, 1.2, 26.33], [-4.15, 2.39, 27.89], [-4.15, 0.0, 29.82], [-2.08, 1.19, 31.74], [-4.14, 2.4, 33.3], [-4.14, 0.01, 6.9], [-4.14, 4.8, 8.44], [-6.22, -1.19, 10.37], [-6.22, 3.59, 12.29], [-4.15, 4.79, 13.85], [-6.22, -1.2, 16.6], [-6.22, 3.59, 18.16], [-4.15, 4.79, 20.09], [-6.22, -1.2, 22.03], [-6.22, 3.59, 23.59], [-4.15, 4.79, 26.33], [-6.22, -1.2, 27.89], [-6.22, 3.59, 29.83], [-4.15, 4.78, 31.75], [-6.22, -1.2, 33.28], [-8.29, 0.01, 6.9], [-8.29, -2.39, 8.44], [-10.36, -1.19, 10.37], [0.0, 0.0, 12.29], [-8.3, -2.39, 13.85], [0.0, 2.39, 16.6], [0.0, 0.0, 18.16], [-8.3, -2.39, 20.09], [0.0, 2.39, 22.03], [-10.37, -3.59, 23.59], [-8.3, -2.39, 26.33], [0.0, 2.39, 27.89], [0.0, 7.18, 29.82], [-8.3, -2.41, 31.75], [-0.01, 2.39, 33.29], [-10.36, -3.59, 6.9], [-10.36, 1.2, 8.44], [-2.07, 5.99, 10.37], [-2.07, 3.59, 12.29], [-10.37, 1.2, 13.85], [-2.07, 5.99, 16.6], [-2.07, 3.59, 18.16], [0.0, 4.79, 20.09], [-2.07, 5.99, 22.03], [-2.07, 3.59, 23.59], [0.0, 4.79, 26.33], [-2.07, 5.99, 27.89], [-2.07, 3.59, 29.82], [-0.0, 4.79, 31.75], [-2.08, 5.99, 33.29], [-1.59, 2.4, 60.3], [-4.71, 2.39, 60.3], [-5.74, 0.6, 58.71], [-3.15, 0.6, 57.82], [-5.74, 2.4, 56.84], [-3.15, 2.4, 55.95], [-4.19, 0.61, 54.37], [-2.12, 0.6, 54.35], [-5.59, 2.41, 51.3], [-3.53, 2.39, 51.29], [-4.56, 0.61, 49.72], [-1.97, 0.6, 48.83], [-4.57, 2.4, 47.84], [-1.97, 2.4, 46.95], [-3.01, 0.61, 45.38], [-6.13, 0.6, 45.36], [-4.42, 2.41, 42.31], [-2.35, 2.39, 42.3], [-3.39, 0.61, 40.72], [-5.98, 0.61, 39.85], [-3.39, 2.4, 38.84], [-5.98, 2.4, 37.96], [-1.83, 0.62, 36.39], [-4.95, 0.6, 36.38], [-6.78, -1.19, 60.3], [-9.89, -1.2, 60.3], [-0.55, 0.6, 58.71], [-8.33, 4.19, 57.82], [-0.56, 2.4, 56.84], [-8.33, -1.19, 55.95], [-9.37, -2.98, 54.37], [-7.31, 4.19, 54.35], [-0.41, 2.41, 51.3], [-8.71, -1.2, 51.29], [-9.75, -2.99, 49.72], [-7.16, 4.2, 48.83], [-9.75, -1.19, 47.84], [-7.16, -1.19, 46.95], [-8.2, 4.2, 45.38], [-0.95, 0.6, 45.36], [-9.6, -1.18, 42.31], [-7.54, -1.2, 42.3], [-8.57, 4.2, 40.72], [-0.8, 0.6, 39.85], [-8.57, -1.19, 38.84], [-0.79, 2.4, 37.97], [-7.02, 4.2, 36.39], [-10.13, -3.0, 36.38], [-1.59, 5.99, 60.3], [-4.71, -1.2, 60.3], [-5.74, 4.19, 58.71], [-3.15, 4.19, 57.82], [-5.74, -1.19, 56.84], [-3.15, 5.99, 55.95], [-4.19, 4.2, 54.37], [-2.12, 4.19, 54.35], [-5.59, -1.18, 51.3], [-3.53, -1.2, 51.29], [-4.56, 4.2, 49.72], [-1.97, 4.2, 48.83], [-4.57, -1.19, 47.84], [-1.97, 5.99, 46.95], [-3.01, 4.2, 45.38], [-6.13, 4.19, 45.36], [-4.42, -1.18, 42.31], [-2.35, 5.99, 42.3], [-3.39, 4.2, 40.72], [-5.98, 4.2, 39.85], [-3.39, 5.99, 38.84], [-5.98, -1.19, 37.97], [-1.83, 4.19, 36.39], [-4.95, 4.21, 36.38], [-6.78, 2.4, 60.3], [-9.89, 2.39, 60.3], [-0.55, 4.19, 58.71], [-8.33, 0.6, 57.82], [-0.56, 5.99, 56.84], [-8.33, 2.4, 55.95], [-9.37, 0.61, 54.37], [-7.31, 0.6, 54.35], [-0.41, 6.01, 51.3], [-8.71, 2.39, 51.29], [-9.75, 0.61, 49.72], [-7.16, 0.6, 48.83], [-9.75, 2.4, 47.84], [-7.16, 2.4, 46.95], [-8.2, 0.61, 45.38], [-0.95, 4.19, 45.36], [-9.6, 2.41, 42.31], [-7.54, 2.39, 42.3], [-8.57, 0.61, 40.72], [-0.8, 4.2, 39.85], [-8.57, 2.4, 38.84], [-0.8, 5.99, 37.96], [-7.02, 0.61, 36.39], [-10.13, 0.61, 36.38]], "largest_force_eV_per_A": 0.024}, "notes_on_the_results": {"warnings": ["Over the whole zone, and with spin–orbit coupling, HSE06 leaves Bi₂Se₃ next to no gap, so it has no band edges to line up."], "why_null": "Values of hse06_gap_eV, bare_ionisation_energy_eV, bare_electron_affinity_eV, valence_offset_eV, conduction_offset_eV and alignment that aren't known to be sound are left out."}, "run_times": ["structure search with the learned potential PET-MAD and D3 (171 atoms): 236 s on 16 vCPUs (AMD EPYC).", "r²SCAN+rVV10 potentials and edges of a bulk crystal in our DFT code, 2 runs (5 to 8 atoms): 8 to 10 s each on 16 vCPUs (AMD EPYC, Intel Xeon).", "HSE06 band edges of a bulk crystal in our DFT code, 2 runs (5 to 8 atoms): 9 s each on 16 vCPUs (AMD EPYC).", "r²SCAN+rVV10 relaxation of a slab in our DFT code, 3 runs (75 to 171 atoms): 70 to 703 s each on 16 vCPUs (AMD EPYC).", "r²SCAN+rVV10 single point of a slab in our DFT code, 3 runs (75 to 171 atoms): 30 to 433 s each on 16 vCPUs (AMD EPYC).", "HSE06 band edges of Bi₂Se₃, at listed points and over the zone, in our DFT code (5 atoms): 15 s on 16 vCPUs (AMD EPYC).", "HSE06 band edges of Bi₂Se₃ over the zone, without and with spin–orbit coupling, each started from r²SCAN, in our DFT code (5 atoms): 351 s on 16 vCPUs (Intel Xeon).", "HSE06 band edges of ZrS₃, at listed points and over the zone, in our DFT code (8 atoms): 13 s on 16 vCPUs (AMD EPYC)."]}